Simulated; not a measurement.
{"formula": "FrF2", "space_group": "I4/mmm", "property": "refractive index and optical absorption", "method": {"name": "r²SCAN by independent particles, moved to HSE06's gap, without excitons, local fields, phonons or spin–orbit coupling", "program": "dft", "known_error": "We have no test on magnets, and in our tests on 54 other crystals with direct gaps over 1.2 eV, it missed the refractive index measured below the gap by 3% on average."}, "notes": ["In a magnet one shift for all transitions is crude, and those within an ion's own shell, which colour many such crystals, are missing.", "Spin–orbit coupling, which is left out, narrows the band gap by an estimated 0.11 eV, and may move the onsets by as much.", "The onsets share the error of HSE06's gap. We have no test on such magnets, and in our tests on 44 magnetic insulators of 3d metals HSE06 missed the measured gap by 0.7 eV on average.", "The remaining notes are on the crystal's structure and ground state.", "Nearly all the compounds of Fr from which the hull is built are copies of like elements' compounds, so a missing competing phase is likelier than usual.", "Where the moments lie on non-metals, the gap in r²SCAN can be far narrower than a hybrid functional's.", "With spin–orbit coupling a gap in r²SCAN is usually too narrow, so it needn't be nearer the real one than the gap without.", "r²SCAN can choose the wrong magnetic order, or give one to a crystal that really has none."], "structure": {"cell": {"a": 4.302, "c": 7.991}, "sites": [["Fr", "2a", 0, 0, 0], ["F", "4e", 0, 0, 0.377]], "relaxed_in": "r²SCAN", "starting_structure": "a guess, made by putting other elements into another crystal's structure, with its cell estimated from like compounds, by learned potentials and a fit to DFT's volumes"}, "values": {"refractive_index_at_long_wavelengths": 1.6, "electronic_permittivity": 2.61, "refractive_index_at_589_nm": 1.64, "refractive_index_at_589_nm_by_polarisation": {"across c": 1.48, "along c": 1.96}, "birefringence_at_long_wavelengths": 0.396, "birefringence_at_589_nm": 0.477, "abbe_number": 23, "onset_of_direct_absorption_at_1_per_μm_eV": 4.24, "onset_above_band_gap_eV": 0.0, "onset_of_direct_absorption_at_10_per_μm_eV": 4.32, "direct_absorption_at_589_nm_per_μm": 0, "efficiency_of_an_ideal_solar_cell_0.5_μm_thick_by_direct_absorption_percent": 0.0}, "ground_state": {"method": "r²SCAN", "program": "dft", "energy_above_hull_meV_per_atom": 0, "magnetic_order": "antiferromagnetic"}, "notes_on_the_results": {"notes": ["Every transition is moved up by 1.78 eV, which makes the least direct gap 4.24 eV, as in HSE06. That is also its band gap.", "The transition across r²SCAN's least direct gap is weak: its Kane energy 2|p|²/m is 0.11 eV, as a mean over polarisations (0.00 across c and 0.33 along c). No transition at that point up to 3.0 eV higher has a mean Kane energy of 1 eV. But absorption is strong just above that gap, so the transition across the least direct gap doesn't describe the edge.", "Some polarisation reaches 1 per μm at 4.24 eV, but from 5.83 to 6.84 eV none does, and only at 9.82 eV do they all. By axis, it is first reached at 9.81 eV across c and 4.24 eV along c. In between, the strongest absorption falls back to 0.00 per μm, at 5.98 eV.", "Up to 11 eV, the mean ε₂, smoothed by 0.1 eV, has peaks of 3.2 at 4.6 eV, 6.8 at 5.3 eV and 0.30 at 7.7 eV.", "The mean indices, the absorption, its onsets and the efficiency are from n and k averaged over the three principal polarisations, whose permittivities are the eigenvalues of the complex tensor. The electronic permittivity is the mean of those eigenvalues in the static limit, and so needn't be the mean index squared.", "At photon energies where a polarisation has a negative ε₁ and an ε₂ under 0.05, it reflects light and hardly absorbs it, so its k counts as zero in the absorption, the onsets and the efficiency."]}, "run_times": {"this_property": ["HSE06 single point with band energies (6 atoms, 64 k-points, bands at 4 k-points, spin-polarised): 23 s on 16 vCPUs (Intel Xeon).", "r²SCAN single point with independent-particle optics, 2 runs (6 atoms, 300 k-points, spin-polarised): 85 s (1 k-point for the optics, 12 empty bands) and 16 min (28 empty bands, k·p interpolation between the k-points) on 4 vCPUs (Intel Xeon).", "Together these used 75 vCPU-minutes."]}}